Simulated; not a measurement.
{"formula": "KNa3RuO5", "space_group": "C2/m", "property": "orbital make-up of the electronic states", "method": {"name": "r²SCAN, with Löwdin's projections of the states", "program": "our DFT code", "known_error": "In our tests on 61 crystals, our DFT code and VASP agreed within 0.05 eV on a centre and 1 point on a share nine times in ten, but another choice of orbitals often changes a share by 10 to 60% of itself, and typically moves a centre by 0.1 eV, or by 0.3 for an early metal's d and 0.7 for a metal's p."}, "notes": ["Our DFT code projects the states on free atoms' orbitals, made orthogonal by Löwdin's method, and our own script averages over energy, so counts and shares are approximate.", "A shell's centre is the mean energy of the middle 80% of its filled states, over all its element's atoms, and its marks are the means around their 10% and 90% points. Its count includes its share of the bonds, so a formally empty shell has one too.", "What a shell has below the lowest energy that is counted, as in the 2s bands of N, O and F, is left out, so its count can be short.", "Energies are from the valence-band top, and states are counted down to −12 eV, or −17 for K 3p. A shell may have gaps between its marks, so its centre is a mean and needn't be a level. Weight in a distant band can pull a mark far out, and the centre too.", "The shares of the highest filled and the lowest empty state are means over any states that are degenerate with them. Those within 0.3 eV can differ, since a flatter band nearby can outweigh that state.", "The rest of the states lies in shells that aren't named, such as most elements' outer s, or in no orbital, as between the atoms. Most metals' empty p shells aren't projected on, so their neighbours' counts and shares take in part of that weight.", "The remaining notes are on the crystal's structure and ground state.", "r²SCAN can choose the wrong magnetic order, or give one to a crystal that really has none."], "caution": "The crystal's structure or ground state is in some doubt; see the notes after the results.", "values": {"filled_shells": {"K 3p": {"electrons_per_atom": 6.0, "centre_eV": -12.72, "lower_mark_eV": -12.8, "upper_mark_eV": -12.6}, "Ru 4d": {"electrons_per_atom": 5.4, "centre_eV": -5.14, "lower_mark_eV": -6.2, "upper_mark_eV": -0.5}, "O 2p": {"electrons_per_atom": 5.0, "centre_eV": -2.85, "lower_mark_eV": -5.7, "upper_mark_eV": -0.9}}, "shares_within_0.3_eV_of_the_valence_band_top_percent": {"O 2p": 58, "Ru 4d": 37, "the rest": 5}, "shares_within_0.3_eV_of_the_conduction_band_bottom_percent": {"Ru 4d": 51, "O 2p": 43, "the rest": 6}, "shares_of_the_highest_filled_state_percent": {"O 2p": 60, "Ru 4d": 35, "the rest": 4}, "shares_of_the_lowest_empty_state_percent": {"Ru 4d": 52, "O 2p": 41, "the rest": 7}}, "structure": {"cell": {"a": 8.931, "b": 7.393, "c": 9.002, "beta": 104}, "sites": [["K", "4g", 0, 0.2492, 0], ["Na", "4i", 0.31, 0, 0.2248], ["Na", "8j", 0.0962, 0.2441, 0.3849], ["Ru", "4i", 0.1915, 0, 0.7587], ["O", "4i", 0.025, 0, 0.238], ["O", "4i", 0.2452, 0, 0.9631], ["O", "4i", 0.4074, 0, 0.7523], ["O", "8j", 0.1645, 0.215, 0.6556]], "relaxed_in": "r²SCAN", "starting_structure": "a guess, made by putting other elements into another crystal's structure, and relaxing or resizing it with learned potentials"}, "ground_state": {"method": "r²SCAN", "program": "our DFT code", "energy_above_hull_meV_per_atom": 0, "magnetic_order": "antiferromagnetic"}, "notes_on_the_results": {"notes": ["The highest energy at which K 3p holds most of the states is −12.48 eV, and the next band begins 6.10 eV above that.", "The remaining notes are on the crystal's structure and ground state.", "Without a U, the gap in r²SCAN of a compound with moments on an open d shell can be several times too narrow.", "The ground state leaves out spin–orbit coupling, which is strong on Ru, and can change or remove the moments, and with them the order and any gap."]}, "run_times": {"this_property": ["Our DFT code, r²SCAN single point with density of states (40 atoms, 36 k-points, 392-point k-mesh for the density of states, spin-polarised): 3.7 min on 16 vCPUs (Intel Xeon)."]}}